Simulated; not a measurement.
{"title": "Diffusion of Mg through NiSi, as an interstitial", "series": ["Guests in NiSi, between the sites", "Mg in silicides, between the sites"], "method": "Plane-wave PAW DFT in our DFT code, in a neutral periodic cell of the ideal crystal, of fixed size, at 0 K, with no zero-point energy or spin–orbit coupling. The learned potential PET-MAD-S 1.6 proposed starting structures, and gives none of the values. r²SCAN relaxed them with quicker settings: a 2×2×2 k-mesh, a smearing of 0.2 eV, coarser grids, larger cores for a host's late metals, and plane waves that fade out around 390 eV. r²SCAN's energies are single points at those structures, on a 6×6×6 mesh (interpolated from a coarser one) with that cutoff at 510 eV and a search for lower electronic and magnetic states, and are extrapolated from a smearing of 0.1 eV to none. PBEsol, RPBE and optB86b-vdW gave single points on the coarse mesh, with spin only where r²SCAN has moments and with those structures stretched to each one's own lattice, and take r²SCAN's correction for the mesh.", "search": "The potential found 28 forms and tried 101 paths between them. r²SCAN then made 27 relaxations, screened the saddles that could matter by single points, and made 20 climbing-image elastic bands, from bent starts. No saddle's vibrations were calculated. The search lets the guest push out a host atom that stays near, but adds no other defect to the ideal crystal. This is diffusion through the perfect lattice, while in a real film grain boundaries are often much faster.", "definitions": "The migration barrier is the highest saddle of the lowest path found on which the guest can travel without end, over the defect's lowest form. The highest saddle over the guest's own element is the solution energy plus the barrier. The guest comes from hexagonal close-packed Mg. A relaxation volume is by how much the defect would swell the crystal at a fixed shape (which the bulk modulus also assumes), and directions are on the conventional cell's three axes.", "known_errors": "Interstitials' barriers in compounds haven't been checked against measurements. In tests, a final mesh 1.6 times as dense moved 9 barriers by 0.01 eV on average (0.4% of their size, and 0.03 eV at most), and 21 vacancies' formation energies by 0.03 eV on average (1.4% of their size, and 0.13 eV at most). Cells of twice the size moved 14 barriers by 0.09 eV on average (3.0% of their size, and 0.39 eV at most), and 12 vacancies' formation energies by 0.07 eV on average (2.3% of their size, and 0.29 eV at most). VASP in our DFT code's place moved 7 barriers by 0.01 eV on average (0.3% of their size, and 0.02 eV at most), and 4 vacancies' formation energies by 0.01 eV on average (0.3% of their size, and 0.02 eV at most). The search can miss a lower path or form. Of 53 routes that a test searched again, twice as hard and with other potentials, 4 ended with a saddle or a resting form over 0.1 eV lower, and 2 with one that much higher, by up to 23% of the barrier. ", "host": {"name": "NiSi", "structure": "MnP type", "space_group": "Pnma (62)", "r²SCAN lattice constants, Å": [5.113, 3.343, 5.57], "r²SCAN bulk modulus, GPa": 182, "supercell": "96 sites, at least 11.14 Å from their images", "formation energy, eV per atom": {"r²SCAN": -0.47, "PBEsol": -0.59, "RPBE": -0.46, "optB86b-vdW": -0.49}, "r²SCAN mean Bader charges, e": {"Ni": -0.53, "Si": 0.53}, "r²SCAN chemical potentials, in eV from the pure elements'": {"Ni-rich": {"Ni": 0.0, "Si": -0.95}, "Si-rich": {"Ni": -0.95, "Si": 0.0}}}, "values": {"migration barrier, eV": {"r²SCAN": 1.71, "PBEsol": 1.68, "RPBE": 1.61, "optB86b-vdW": 1.63}, "solution energy, eV": {"r²SCAN": 3.01, "PBEsol": 3.01, "RPBE": 2.76, "optB86b-vdW": 2.8}, "highest saddle over the guest's own element, eV": {"r²SCAN": 4.71, "PBEsol": 4.7, "RPBE": 4.36, "optB86b-vdW": 4.43}, "directions": "That barrier is for travel along [0 1 0] or any equivalent.", "migration barrier in all three dimensions, eV": {"r²SCAN": 1.96, "PBEsol": 1.96, "RPBE": 1.83, "optB86b-vdW": 1.95}, "with the guest never resting on a host atom's site": {"lowest such form over the lowest of all, eV": {"r²SCAN": 0.33, "PBEsol": 0.42, "RPBE": 0.37, "optB86b-vdW": 0.47}, "migration barrier from that form, eV": {"r²SCAN": 1.77, "PBEsol": 1.73, "RPBE": 1.55, "optB86b-vdW": 1.53}}, "agreement": "r²SCAN, PBEsol, RPBE and optB86b-vdW put the migration barrier from 1.61 to 1.71 eV, a spread of 6% of r²SCAN's value."}, "rates": {"about": "Each is log₁₀ of a rate in s⁻¹, as ν exp(−E/kT) with that functional's energy. ν is 5.9 THz, the frequency in a sine-shaped well of the limiting hop's r²SCAN height, length and mass. That leaves out the entropy and the number of equivalent hops, which can add two or more decades, and an error of 0.1 eV is 0.75 decades at 400 °C.", "one interstitial's passages over the highest saddle": {"100 °C": {"r²SCAN": -10.3, "PBEsol": -10.0, "RPBE": -8.9, "optB86b-vdW": -9.3}, "400 °C": {"r²SCAN": -0.0, "PBEsol": 0.2, "RPBE": 0.7, "optB86b-vdW": 0.6}, "800 °C": {"r²SCAN": 4.8, "PBEsol": 4.9, "RPBE": 5.2, "optB86b-vdW": 5.1}}}, "the lowest form, in r²SCAN": {"form": "The guest is on a site of Ni, 0.19 Å from its centre. An atom of Ni (2.4 Å from the guest) lies off the sites, 2.15 Å from an atom of Si.", "guest's nearest atoms' distances, Å": {"Ni": [2.38, 2.57, 2.64, 2.71, 2.75], "Si": [2.45, 2.49, 2.52, 2.64, 2.64, 2.81]}, "guest's Bader charge, e": 1.6, "guest's Bader volume, Å³": 4.8, "guest's moment, μB": 0.0, "relaxation volume, Å³": 22.4, "atoms around the guest (x y z from it, Å)": "Ni 0.88 -1.74 1.36; Si -1.88 -0.13 -1.57; Si 1.71 1.72 -0.56; Si -1.09 1.66 1.56; Ni -0.12 1.58 -2.03; Ni 2.53 -0.03 0.75; Si 1.66 -1.95 -0.64; Si -1.26 -1.87 1.38; Ni -2.60 -0.09 0.77; Ni -0.15 -1.81 -2.06; Si 0.99 0.00 2.63; Ni -0.05 3.13 0.14; Si 0.82 -0.12 -3.26"}, "the highest saddle, in r²SCAN": {"on a hop in which": "an atom of Si moves 1.89 Å and an atom of Si moves 1.78 Å", "guest's nearest atoms' distances, Å": {"Ni": [2.29, 2.33, 2.49, 2.51, 2.6, 2.92], "Si": [2.41, 2.74, 2.77, 2.8, 2.91]}, "guest's Bader charge, e": 1.59, "guest's Bader volume, Å³": 4.8, "guest's moment, μB": 0.0, "relaxation volume, Å³": 21.2, "atoms around the guest (x y z from it, Å)": "Ni -1.20 -1.75 0.87; Ni 1.65 -1.65 0.08; Si -0.93 1.86 -1.22; Ni 1.47 2.00 0.07; Ni -1.08 2.08 0.90; Ni 1.54 0.31 -2.07; Si 2.43 0.21 1.25; Si 0.61 -1.51 2.25; Si -1.93 -1.46 -1.40; Si -2.60 0.24 1.28; Ni -1.00 0.17 -2.74; Ni -0.97 0.22 2.83; Si 0.64 1.93 2.30; Si -0.09 -3.06 -0.59"}, "path": {"about": "Energies here are r²SCAN's with the quicker settings, over form A, which is the lowest with the final ones. These hops can be repeated without end, and each round advances the guest by 3.34 Å along [0 1 0] on average.", "forms": {"A": {"energy, eV": 0.0, "form": "The guest is on a site of Ni, 0.19 Å from its centre. An atom of Ni (2.4 Å from the guest) lies off the sites, 2.15 Å from an atom of Si."}, "B": {"energy, eV": 0.34, "form": "The guest is on a site of Si, 0.64 Å from its centre. An atom of Si (2.4 Å from the guest) lies off the sites, 2.2 Å from an atom of Ni."}, "C": {"energy, eV": 0.93, "form": "The guest is on a site of Si, 0.25 Å from its centre. An atom of Si (4.3 Å from the guest) lies off the sites, 2.24 Å from an atom of Ni."}, "D": {"energy, eV": 1.13, "form": "The guest is on a site of Si, 0.43 Å from its centre. An atom of Si (2.4 Å from the guest) lies off the sites, 2.21 Å from an atom of Ni."}, "E": {"energy, eV": 0.93, "form": "The guest lies off the sites, 1.03 Å from the nearest. Empty or shared sites: Si (1.0 Å from the guest), Ni (1.3 Å from the guest). An atom of Si (2.6 Å from the guest) lies off the sites, 2.16 Å from an atom of Ni. An atom of Ni (2.7 Å from the guest) lies off the sites, 2.12 Å from an atom of Si."}, "F": {"energy, eV": 0.47, "form": "The guest is on a site of Ni, 0.06 Å from its centre. An atom of Ni (2.3 Å from the guest) lies off the sites, 2.13 Å from an atom of Si."}}, "hops": [{"from": "B", "to": "C", "in which": "an atom of Si moves 1.89 Å and an atom of Si moves 1.78 Å", "top, eV": 1.71}, {"from": "C", "to": "D", "in which": "an atom of Si moves 1.84 Å and an atom of Si moves 1.82 Å", "top, eV": 1.39}, {"from": "D", "to": "C", "in which": "an atom of Si moves 1.84 Å and an atom of Si moves 1.82 Å", "top, eV": 1.39}, {"from": "C", "to": "B", "in which": "an atom of Si moves 1.89 Å and an atom of Si moves 1.78 Å", "top, eV": 1.71}, {"from": "B", "to": "E", "in which": "an atom of Ni moves 1.6 Å", "top, eV": 1.1}, {"from": "E", "to": "F", "in which": "an atom of Si moves 1.43 Å and the guest moves 1.27 Å", "top, eV": 1.08}, {"from": "F", "to": "E", "in which": "an atom of Si moves 1.43 Å and the guest moves 1.27 Å", "top, eV": 1.08}, {"from": "E", "to": "B", "in which": "an atom of Ni moves 1.6 Å", "top, eV": 1.1}]}, "run_times": ["r²SCAN relaxation of the perfect supercell, in our DFT code (96 atoms): 26 s on 16 vCPUs (AMD EPYC).", "r²SCAN single points at the full cutoff, on the fine mesh with a search for lower electronic states, and on the coarse mesh, in our DFT code, 10 runs (96 to 97 atoms): 934 to 2,081 s each on 16 vCPUs (AMD EPYC, AMD EPYC 9755).", "single points in PBEsol, RPBE, optB86b-vdW, in our DFT code, 2 runs (96 to 97 atoms): 66 to 843 s each on 8 vCPUs (AMD EPYC).", "relaxations of a reference crystal or molecule in each functional, in our DFT code, 8 runs (1 to 8 atoms): 6 to 66 s each on 8 vCPUs (AMD EPYC).", "a search for forms and paths with the learned potential PET-MAD-S 1.6, which only proposes structures, 2 runs (97 atoms): 901 to 1,214 s each on 8 vCPUs (AMD EPYC, Intel Xeon).", "a stretch of the search for the lowest path, which is many r²SCAN relaxations and elastic bands, in our DFT code (97 atoms): 2,690 s on 16 vCPUs (AMD EPYC)."]}